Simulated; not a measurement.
{"formula": "LiAc6Si2S14", "space_group": "P3", "property": "magnetic ground state among collinear orders", "method": {"name": "r²SCAN+rVV10", "program": "dft", "known_error": "On metals with no moment on V to Ni or in an f shell in our tests, it told rightly whether a magnet has a net moment or is an antiferromagnet in 4 of 7, gave moments to 7 of 18 that have no magnetic order, and made weak magnets' moments several times too large."}, "notes": ["The moments are spins alone, and a site's is that within a sphere whose radius is about 0.4 of its atom's shortest bond.", "A label such as S3 counts that element's sites, in the structure's order.", "The values with spin–orbit coupling rest on a further run, with no atom moved and the spins started along c. All the others leave it out."], "caution": "Some of these results are doubtful; see the notes after them.", "values": {"magnetic_order": "ferromagnetic", "kind_of_order_is_decided_in_this_method": false, "net_moment_μB_per_formula_unit": 0.77, "magnetisation_T": 0.016, "site_moments_μB": {"S3": 0.07, "S5": 0.09}, "spin_polarisation_at_fermi_level_percent": -42, "with_spin_orbit": {"net_spin_moment_μB_per_formula_unit": 0.0}, "without_it_on_the_same_k_points": {"net_spin_moment_μB_per_formula_unit": 0.78}, "list_of_orders": [{"order": "parallel spins", "energy_meV_per_magnetic_atom": 0}, {"order": "no moments", "energy_meV_per_magnetic_atom": 0.8}]}, "structure": {"cell": {"a": 10.659, "c": 5.846}, "sites": [["Li", "1a", 0, 0, -0.0059], ["Ac", "3d", 0.12, 0.3563, 0.2533], ["Ac", "3d", 0.3562, 0.2359, 0.7462], ["Si", "1b", "1/3", "2/3", 0.6724], ["Si", "1c", "2/3", "1/3", 0.1666], ["S", "1b", "1/3", "2/3", 0.0315], ["S", "1c", "2/3", "1/3", 0.5263], ["S", "3d", 0.082, 0.2462, 0.7641], ["S", "3d", 0.1215, 0.5939, 0.5367], ["S", "3d", 0.2473, 0.166, 0.2494], ["S", "3d", 0.5276, 0.1213, 0.0326]], "relaxed_in": "r²SCAN+rVV10", "starting_structure": "a guess, made by putting other elements into another crystal's structure, and relaxing or resizing it with learned potentials"}, "ground_state": {"method": "r²SCAN+rVV10", "program": "dft", "energy_above_hull_meV_per_atom": 50}, "notes_on_the_results": {"notes": ["By their coarse meshes of k-points, the list's energies can be several meV off.", "The polarisation is averaged over about 0.1 eV, and is negative since it favours the minority spin.", "The magnetic order is undecided, since no order with opposed spins was tried. The values are for parallel spins. DFT often gives a metal weak moments that the real one lacks, so this one's may not be real.", "This is the lowest state found from two collinear starts. The list's distances and energies, per magnetic atom, are from rougher runs with fewer k-points, on the structure relaxed from parallel spins. With the full k-points, and relaxed only where that promised a gain, the best other state lies 0.9 meV per magnetic atom higher. The atoms that count as magnetic here are 3/7 of the S.", "The ground state's Fermi level lies about 0.2 eV below a gap of about 2.5 eV, with 1 hole between them for every 23 atoms. A functional without exact exchange, or a high symmetry, can spread out a carrier that the real crystal traps. It isn't a half-metal: the majority spin has a gap of 2.56 eV, but the Fermi level lies 0.08 eV below it.", "Its states at the Fermi level have no value with spin–orbit coupling, since the ground state and the further runs with it and without it don't all have the same net moment, which may or may not be the coupling's doing.", "The moments vanish in a run with spin–orbit coupling, so the magnetic order that is given may exist only without it."]}}